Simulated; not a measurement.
{"formula": "Sc3Mn3Ge2Si", "space_group": "P-62m", "property": "magnetocrystalline anisotropy and orbital moments", "method": {"name": "r²SCAN with spin–orbit coupling, in the projected form, by second variation, summed by tetrahedra, without the spins' canting", "program": "dft", "known_error": "On 20 ferromagnetic metals in our tests, given their measured structures and orders, it had the measured easy direction for 16 and the anisotropy constant within a factor of two for 10, but another order can reverse its sign. r²SCAN has no unique form for spins that can tilt. On 60 random magnets with small cells, in the DFT code but with smearing, older PAW data and coarser k-meshes, the spin–orbit part in its multicollinear form, which we trust less, differed from the projected form's by a median of 21%, and had the other sign for 6."}, "notes": ["The anisotropy is for 0 K, and includes the dipolar energy. We haven't tested the orbital moments against measurements.", "The remaining notes are on the crystal's structure and ground state.", "A non-collinear magnetic order, of which none was calculated, may be lower.", "r²SCAN can give a metal moments that are too large, or that the real one lacks, and can choose the wrong order.", "r²SCAN's large moments on Mn made several metals' volumes over 5% too large in our tests."], "caution": "The crystal's structure or ground state is in some doubt; see the notes after the results.", "structure": {"cell": {"a": 6.671, "c": 3.944}, "sites": [["Sc", "3f", 0.418, 0, 0], ["Mn", "3g", 0.7644, 0, 0.5], ["Ge", "2d", "1/3", "2/3", 0.5], ["Si", "1a", 0, 0, 0]], "relaxed_in": "r²SCAN", "starting_structure": "a guess, made by putting other elements into another crystal's structure, and relaxing or resizing it with learned potentials"}, "values": {"anisotropy_constant_MJ_per_m3": 0.18, "anisotropy_energy_meV_per_magnetic_atom": 0.057, "easy_axis": "[1 0.47 0]", "hard_axis": "[0.04 1 0]", "direction_is_clear_of_the_k_point_error": true, "orbital_moments_μB": {"spins along [1 0.47 0]": {"Sc": -0.003, "Mn": 0.016}, "spins along c": {"Sc": -0.002, "Mn": 0.011}}}, "ground_state": {"method": "r²SCAN", "program": "dft", "energy_above_hull_meV_per_atom": 0, "magnetic_order": "antiferromagnetic"}, "notes_on_the_results": {"notes": ["In the calculated order, spins are opposed in 2/3 of the Mn–Mn pairs at 2.72 Å and in none at 3.94 Å. The real crystal's pattern can be another.", "Spin–orbit coupling is added to the collinear state by second variation. In r²SCAN the spin moments within atomic spheres are Sc ±0.24, ±0.06 and 0.00; Mn ±3.45 and ±3.41; Ge ±0.06 and 0.00 μB.", "The easiest direction is [1 0.47 0]. Spins along c cost 0.057 meV per magnetic atom more, and along [0.04 1 0], the hardest, 0.100. The barrier between the first two is K = 0.180 MJ/m³, to within about 0.007 from the k-points and how they are summed. The order has less symmetry than the crystal, and this is for the domain whose spins are reversed by the shortest step along [110] and kept by that along a.", "In meV per magnetic atom, the energy along c less that along [1 0.47 0] is made of +0.064 from spin–orbit coupling in second variation with smearing, −0.004 from removing the smearing and −0.003 from the dipolar fields between the atoms (without a sample's shape). Half the change in each element's spin–orbit energy is Sc +0.003, Mn +0.050, Ge +0.009, Si +0.002. That splits what two elements cause together equally between them, and would add up to the first part if second order were exact.", "Orbital moments are means over a site's atoms, projected on orthogonalised (Löwdin) atomic orbitals, in second variation, and positive where parallel to the atom's spin.", "The dipolar part is summed over the spin density of the run without spin–orbit coupling. It leaves out each atom's field on itself, taking an atom to be all the points that lie nearest to it. With touching spheres as the atoms, it would be −0.002 meV per magnetic atom, in place of −0.003.", "In its projected form, r²SCAN sees the spin density only along the direction that is being tested, so a tilt of the spins away from that direction has no exchange field. Symmetry lets the spins cant when they lie along some of these directions. The projected form leaves out the energy of that canting, which can exceed the whole anisotropy, and reverse its sign.", "The finest k-mesh has 1,200 points. The directions' energies are summed on it by tetrahedra, which have no smearing but converge more slowly with the k-mesh. The density, the spin and orbital moments and the elements' shares have a Gaussian smearing of 0.1 eV. The PAW data and the cutoff, of 528 eV, are the defaults of the DFT code.", "The remaining notes are on the crystal's structure and ground state.", "In its magnetic order, a distortion strains the crystal by up to 0.4% and shifts atoms by up to 0.03 Å, which is averaged out in the structure that is given."]}, "run_times": {"this_property": ["r²SCAN single point (18 atoms, 150 k-points, spin-polarised): 42 s on 8 vCPUs (Intel Xeon).", "NumPy and SciPy, dipolar sum over the spin density: 6 s on 8 vCPUs (Intel Xeon).", "r²SCAN single point with force-theorem magnetic anisotropy, continued from the converged state (18 atoms, 150 k-points, 1,200-point k-mesh for the non-self-consistent bands, spin-polarised): 13 min on 8 vCPUs (Intel Xeon).", "Together these used 1.9 vCPU-hours."]}}